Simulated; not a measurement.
{"series": "Local modes of an atom on a site of In in bixbyite In₂O₃", "what_changes": "the atom, with its charge", "about": "These values are gathered from the members' own records, and the series may have further members that aren't given here. A pair of members is compared in the methods that have both. The methods disagree on it if two put it in opposite orders, each by more than any stated margin, and it's otherwise too close to tell if one is within that margin. Signs are counted likewise. A percentage is null where the mean size is within the margin. Agreement between methods doesn't show that they're right.", "quantities": [{"quantity": "the harmonic wavenumber of the highest local vibrational mode of the defect's light atoms and their neighbours, in cm⁻¹", "methods_and_checks": ["Plane-wave PAW DFT in VASP, by finite displacements, in cells of 64 to 224 sites. Each method relaxes the defect itself, on one fixed lattice. A mode counts as local only outside the host's phonon bands, so a defect with none may still vibrate faster than one whose mode lies in a gap between them. Another method's value is for the mode that is highest in r²SCAN, though it may not be that method's own highest. It's r²SCAN's value times their ratio, which may be from a smaller cell or fewer k-points. A small v is a vacancy. For modes of heavier atoms, r²SCAN passed a check against 45 measured lines in semiconductors, with none in an oxide. It found no mode for one. Its harmonic values of the rest were 2.0% off on average and 9% at worst, and its changes between defects in one host were 8% off, with the right sign in 269 of the 270 that were over 3%. HSE06 was about 2% off, and PBEsol and RPBE 3 to 4% too low."], "members": [{"member": "Li_In(-2)", "note": "In r²SCAN no such mode was found."}, {"member": "Li_In(0)", "note": "In r²SCAN it lies 29% above the host's phonon bands. The light atom with the largest share is O (50%), which is nearest to O at 1.51 Å and Li at 2.09 Å.", "r²SCAN": 809.0, "HSE06": 899.0, "PBEsol": 807.0, "RPBE": 779.0}, {"member": "Be_In(-1)", "note": "In r²SCAN it lies 24% above the host's phonon bands. The light atom with the largest share is Be (68%), which is nearest to O at 1.60 Å and O at 1.62 Å.", "r²SCAN": 776.0, "HSE06": 789.0, "PBEsol": 763.0, "RPBE": 780.0}, {"member": "Na_In(-2)", "note": "In r²SCAN it lies in the gap between the host's phonon bands, from 259 to 290 cm⁻¹, but so near them that the longest longitudinal optical waves, which the cell lacks, may reach it. The light atom with the largest share is Na (50%), which is nearest to O at 2.33 Å and O at 2.33 Å.", "r²SCAN": 273.0, "HSE06": 263.0, "PBEsol": 262.0, "RPBE": 286.0}, {"member": "Na_In(0)", "note": "In r²SCAN it lies 28% above the host's phonon bands. The light atom with the largest share is O (50%), which is nearest to O at 1.51 Å and Na at 2.21 Å.", "r²SCAN": 807.0, "HSE06": 901.0, "PBEsol": 808.0, "RPBE": 778.0}, {"member": "Mg_In(-1)", "note": "In r²SCAN it lies in the gap between the host's phonon bands, from 259 to 290 cm⁻¹, but so near them that the longest longitudinal optical waves, which the cell lacks, may reach it. The light atom with the largest share is Mg (36%), which is nearest to O at 2.14 Å and O at 2.14 Å.", "r²SCAN": 271.0, "HSE06": 267.0, "PBEsol": 264.0, "RPBE": 272.0}, {"member": "Al_In(+1)", "note": "In r²SCAN it lies in the gap between the host's phonon bands, from 259 to 290 cm⁻¹, but so near them that the longest longitudinal optical waves, which the cell lacks, may reach it. It's mostly a motion of the atoms about the light ones.", "r²SCAN": 273.0, "HSE06": 267.0}, {"member": "Al_In(0)", "note": "In r²SCAN it lies in the gap between the host's phonon bands, from 259 to 290 cm⁻¹. The light atom with the largest share is Al (34%), which is nearest to O at 1.98 Å and O at 1.98 Å.", "r²SCAN": 281.0, "HSE06": 275.0, "PBEsol": 275.0, "RPBE": 277.0}, {"member": "Si_In(+1)", "note": "In r²SCAN it lies 6% above the host's phonon bands. It's mostly a motion of the atoms about the light ones.", "r²SCAN": 666.0, "HSE06": 667.0, "PBEsol": 642.0, "RPBE": 661.0}, {"member": "P_In(+2)", "note": "In r²SCAN it lies 53% above the host's phonon bands. The light atom with the largest share is P (49%), which is nearest to O at 1.56 Å and O at 1.56 Å.", "r²SCAN": 962.0, "HSE06": 994.0, "PBEsol": 936.0, "RPBE": 927.0}], "agreement": {"margin": 10.0, "all methods": {"on_each_member's_sign": {"agree": 9, "disagree": 0}, "on_each_pair's_order": {"agree": 27, "disagree": 0, "too_close_to_tell": 9}}, "HSE06 against r²SCAN": {"on_each_member's_sign": {"agree": 9, "disagree": 0}, "on_each_pair's_order": {"agree": 29, "disagree": 0, "too_close_to_tell": 7}, "mean_difference": 22.7, "mean_absolute_difference_as_percent_of_the_mean_size": 5.0, "mean_absolute_difference_in_changes_between_members_as_percent_of_their_mean_size": 13.4}, "PBEsol against r²SCAN": {"on_each_member's_sign": {"agree": 8, "disagree": 0}, "on_each_pair's_order": {"agree": 24, "disagree": 0, "too_close_to_tell": 4}, "mean_difference": -11.0, "mean_absolute_difference_as_percent_of_the_mean_size": 1.9, "mean_absolute_difference_in_changes_between_members_as_percent_of_their_mean_size": 3.5}, "RPBE against r²SCAN": {"on_each_member's_sign": {"agree": 8, "disagree": 0}, "on_each_pair's_order": {"agree": 22, "disagree": 0, "too_close_to_tell": 6}, "mean_difference": -10.6, "mean_absolute_difference_as_percent_of_the_mean_size": 2.5, "mean_absolute_difference_in_changes_between_members_as_percent_of_their_mean_size": 6.5}}}]}